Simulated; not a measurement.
{"material": "amorphous Si₅₉Al₃₆Ti₅ oxide", "family": "silicate, aluminate and oxynitride glasses", "design": {"Al": 36, "Mg": 0, "Sr": 0, "La": 0, "Y": 0, "Sc": 0, "Ta": 0, "Ti": 5, "nitrogen": 0}, "nominal_atomic_percent": {"Si": 20.92, "Al": 12.77, "Ti": 1.77, "O": 64.54}, "method": "One small cell of this glass, which a learned potential quenched from the melt. r²SCAN in the DFT code relaxed the atoms without spin, in a cell whose volume the potential had set, and HSE06 was run on the result. A gap lies between a cell's highest filled and lowest empty levels at Γ, so tail and defect states count. The formation energy is from the elements' crystals and O₂ and N₂ molecules, with no correction. The quench is many orders of magnitude faster than any real melt's, and the glass has no hydrogen or pores, so a deposited film may be denser or lighter. This composition may crystallise or unmix when it is really melted.", "check_against_measurements": "None of these values has been checked against measurements.", "atoms_in_the_cell": {"Al": 10, "O": 51, "Si": 16, "Ti": 2}, "shows_crystalline_order": false, "formation_energy_ev_per_atom": -2.99, "r2scan_gap_ev": 3.262, "hse06_gap_ev": 4.68, "relaxation": {"converged": true, "steps": 8, "energy_change_ev": -0.124, "largest_force_left_ev_per_angstrom": 0.036}, "structure_from_the_learned_potential": {"cubic_cell_side_angstrom": 10.364, "positions_angstrom": {"Al": [[10.234, 1.366, 4.081], [5.894, 9.295, 5.693], [7.323, 6.14, 8.681], [2.961, 8.22, 5.636], [2.638, 2.782, 10.347], [7.557, 1.292, 2.816], [4.519, 7.338, 7.931], [6.14, 1.716, 7.743], [2.362, 0.678, 4.87], [2.462, 8.869, 2.598]], "O": [[5.913, 10.321, 7.251], [2.63, 4.006, 6.618], [5.891, 1.052, 9.365], [5.342, 3.43, 2.42], [2.786, 9.429, 4.303], [1.637, 1.913, 3.711], [8.562, 4.984, 2.817], [4.921, 8.631, 9.006], [7.336, 9.355, 9.647], [7.824, 4.255, 5.32], [0.074, 0.14, 7.98], [4.647, 8.099, 6.295], [5.502, 9.602, 4.027], [10.102, 2.923, 2.641], [3.97, 9.342, 1.876], [7.57, 9.017, 5.548], [1.431, 4.684, 3.668], [5.866, 3.678, 9.947], [4.911, 3.11, 7.529], [9.017, 8.721, 1.196], [7.235, 1.807, 4.401], [0.643, 0.246, 5.324], [7.509, 2.273, 6.984], [7.513, 6.846, 10.249], [6.473, 8.484, 1.715], [10.005, 0.564, 0.227], [6.163, 0.645, 1.956], [7.76, 2.622, 1.65], [8.55, 6.696, 4.854], [9.54, 2.465, 8.897], [8.134, 4.652, 8.564], [3.482, 1.578, 5.839], [3.999, 1.913, 0.566], [1.997, 7.195, 2.615], [7.665, 7.16, 7.342], [1.037, 9.732, 2.11], [0.433, 4.82, 8.609], [9.588, 2.381, 5.282], [9.188, 0.461, 2.833], [3.82, 5.449, 3.134], [9.491, 4.287, 0.449], [3.319, 4.188, 9.272], [9.918, 8.371, 6.439], [2.467, 6.646, 5.13], [1.977, 3.467, 1.401], [6.264, 5.598, 3.813], [5.447, 5.759, 8.361], [4.711, 3.794, 4.983], [1.648, 1.821, 9.335], [2.047, 9.128, 6.817], [2.925, 6.631, 8.004]], "Si": [[8.429, 7.788, 6.076], [4.914, 4.252, 8.821], [9.454, 4.046, 9.191], [2.394, 6.033, 3.635], [8.909, 3.766, 1.837], [7.828, 5.408, 4.213], [0.171, 1.226, 9.192], [1.338, 3.326, 2.829], [0.529, 9.634, 6.694], [3.865, 3.098, 6.137], [7.576, 8.301, 0.531], [8.04, 2.658, 5.539], [5.452, 9.546, 2.429], [5.058, 4.538, 3.562], [9.948, 9.992, 1.535], [5.975, 9.828, 8.904]], "Ti": [[5.624, 2.359, 0.922], [2.091, 5.082, 7.981]]}}, "structure_relaxed_by_dft": {"cubic_cell_side_angstrom": 10.364, "positions_angstrom": {"Al": [[10.227, 1.364, 4.103], [5.906, 9.257, 5.652], [7.359, 6.177, 8.676], [2.95, 8.22, 5.617], [2.644, 2.773, 0.006], [7.536, 1.278, 2.845], [4.519, 7.306, 7.895], [6.113, 1.655, 7.734], [2.361, 0.663, 4.858], [2.443, 8.874, 2.563]], "O": [[5.933, 10.272, 7.215], [2.623, 3.97, 6.628], [5.808, 0.997, 9.34], [5.374, 3.518, 2.391], [2.785, 9.42, 4.278], [1.631, 1.915, 3.727], [8.524, 4.953, 2.87], [4.961, 8.558, 8.99], [7.34, 9.373, 9.629], [7.784, 4.249, 5.383], [0.091, 0.159, 7.987], [4.64, 8.072, 6.266], [5.479, 9.589, 4.007], [10.103, 2.928, 2.673], [3.948, 9.354, 1.833], [7.587, 9.016, 5.478], [1.46, 4.685, 3.68], [5.915, 3.621, 9.896], [4.921, 3.087, 7.487], [9.009, 8.742, 1.183], [7.19, 1.832, 4.412], [0.652, 0.237, 5.329], [7.489, 2.234, 6.997], [7.517, 6.857, 10.253], [6.459, 8.51, 1.688], [10.002, 0.605, 0.233], [6.125, 0.672, 1.964], [7.768, 2.6, 1.673], [8.578, 6.673, 4.898], [9.558, 2.493, 8.889], [8.231, 4.724, 8.524], [3.508, 1.56, 5.809], [4.012, 1.94, 0.637], [1.969, 7.208, 2.592], [7.616, 7.228, 7.345], [1.029, 9.772, 2.104], [0.507, 4.814, 8.732], [9.561, 2.364, 5.305], [9.173, 0.469, 2.849], [3.827, 5.507, 3.093], [9.454, 4.285, 0.484], [3.365, 4.163, 9.273], [9.905, 8.385, 6.471], [2.463, 6.653, 5.105], [1.978, 3.462, 1.416], [6.26, 5.643, 3.874], [5.477, 5.726, 8.34], [4.668, 3.801, 4.927], [1.665, 1.831, 9.341], [2.053, 9.119, 6.818], [2.923, 6.594, 8.007]], "Si": [[8.428, 7.808, 6.073], [4.959, 4.221, 8.796], [9.48, 4.066, 9.231], [2.386, 6.052, 3.611], [8.895, 3.749, 1.878], [7.82, 5.402, 4.268], [0.176, 1.243, 9.196], [1.333, 3.324, 2.842], [0.535, 9.635, 6.71], [3.867, 3.091, 6.103], [7.572, 8.323, 0.514], [8.012, 2.653, 5.552], [5.424, 9.548, 2.403], [5.059, 4.607, 3.549], [9.936, 10.014, 1.535], [5.974, 9.788, 8.869]], "Ti": [[5.633, 2.384, 0.969], [2.118, 5.036, 8.005]]}}, "run_times": ["a learned potential's quench at 7 K/ps in LAMMPS, 4 melts to a run, 4 runs (398 to 403 atoms): 3,906 to 4,817 s each on 4 vCPUs (AMD EPYC).", "a learned potential's quench of 6 small cells in LAMMPS (79 atoms): 207 s on 4 vCPUs (AMD EPYC).", "r²SCAN relaxation, 6 runs (79 atoms): 20 to 67 s each on 16 vCPUs (AMD EPYC, Intel Xeon).", "r²SCAN single point, 6 runs (79 atoms): 6 to 21 s each on 16 vCPUs (AMD EPYC, Intel Xeon).", "HSE06 single point, 6 runs (79 atoms): 14 to 31 s each on 16 vCPUs (AMD EPYC, Intel Xeon)."]}